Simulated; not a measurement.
{"formula": "La2Ni9Ge", "space_group": "Cmmm", "property": "Bader charges", "method": {"name": "r²SCAN, with Bader's analysis of the density", "program": "our DFT code", "known_error": "In our tests on over 100 crystals, our DFT code's and VASP's mean charges of an element differed by 0.01 e in the median, and by about 0.3 e at most, in perchlorates, where our DFT code's match a calculation with all the electrons."}, "notes": ["A Bader charge is not an oxidation state: in a salt it's usually smaller, and in an alloy it also counts how the atoms share the space.", "Our own script averages the atoms' charges, and gives any maximum of the density on a bond between two like atoms of a non-metal or metalloid to those atoms.", "Electrons between the atoms, as in an electride, count as an atom's unless the density has a maximum there."], "caution": "The crystal's structure or ground state is in some doubt; see the notes after the results.", "structure": {"cell": {"a": 5.055, "b": 8.487, "c": 7.955}, "sites": [["La", "4k", 0, 0, 0.2394], ["Ni", "2b", 0.5, 0, 0], ["Ni", "4e", 0.25, 0.25, 0], ["Ni", "4f", 0.25, 0.25, 0.5], ["Ni", "8n", 0, 0.3333, 0.2477], ["Ge", "2c", 0.5, 0, 0.5]], "relaxed_in": "r²SCAN", "starting_structure": "a guess, made by putting other elements into another crystal's structure, and relaxing or resizing it with learned potentials"}, "values": {"mean_charges_e": {"La": 1.43, "Ni": -0.29, "Ge": -0.26}, "mean_basin_volumes_Å3": {"La": 19.2, "Ni": 12.9, "Ge": 15.9}}, "ground_state": {"method": "r²SCAN", "program": "our DFT code", "energy_above_hull_meV_per_atom": 0, "magnetic_order": "ferromagnetic"}, "notes_on_the_results": {"notes": ["The remaining notes are on the crystal's structure and ground state.", "DFT often gives a metal weak moments that the real one lacks, so this one's may not be real."]}, "run_times": {"this_property": ["Our DFT code, r²SCAN single point with Bader charges (12 atoms, 600 k-points, spin-polarised): 60 s on 16 vCPUs (AMD EPYC)."]}}